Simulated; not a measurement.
{"formula": "La3Sb2S", "space_group": "Immm", "property": "Bader charges", "method": {"name": "r²SCAN+rVV10, with Bader's analysis of the density", "program": "our DFT code", "known_error": "In our tests on over 100 crystals, our DFT code's and VASP's mean charges of an element differed by 0.01 e in the median, and by about 0.3 e at most, in perchlorates, where our DFT code's match a calculation with all the electrons."}, "notes": ["A Bader charge is not an oxidation state: in a salt it's usually smaller, and in an alloy it also counts how the atoms share the space.", "Our own script averages the atoms' charges, and gives any maximum of the density on a bond between two like atoms of a non-metal or metalloid to those atoms.", "Electrons between the atoms, as in an electride, count as an atom's unless the density has a maximum there.", "The values leave out spin–orbit coupling."], "values": {"mean_charges_e": {"La": 1.59, "Sb": -1.65, "S": -1.48}, "mean_basin_volumes_Å3": {"La": 24.0, "Sb": 42.8, "S": 32.1}}, "structure": {"cell": {"a": 4.464, "b": 6.354, "c": 13.378}, "sites": [["La", "2a", 0, 0, 0], ["La", "4i", 0, 0, 0.3438], ["Sb", "4j", 0.5, 0, 0.1704], ["S", "2d", 0.5, 0, 0.5]], "relaxed_in": "r²SCAN+rVV10", "starting_structure": "a guess, made by putting other elements into a known structure and scaling its cell"}, "ground_state": {"method": "r²SCAN+rVV10", "program": "our DFT code", "energy_above_hull_meV_per_atom": 37, "magnetic_order": "none"}, "run_times": {"this_property": ["Our DFT code, r²SCAN+rVV10 single point with Bader charges (6 atoms, 480 k-points): 19 s on 4 vCPUs (AMD EPYC)."]}}